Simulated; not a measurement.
{"title": "S dissolved in ordered TiAlN₂, between its sites and at its vacancies", "series": ["Light impurities in ordered TiAlN₂, at Al vacancies", "Light impurities in ordered TiAlN₂, at N vacancies", "Light impurities in ordered TiAlN₂, at Ti vacancies", "Light impurities in ordered TiAlN₂, between the sites", "S in conducting nitrides, at vacancies", "S in conducting nitrides, between the sites"], "method": "Plane-wave PAW DFT in VASP 6.6.1, in a neutral periodic cell of the ideal crystal, of fixed size, with no spin–orbit coupling. The supercells have no spin, though PBEsol tested the guest's main structures for a moment. The learned potentials PET-OMat-S 1.0 and PET-MAD-S 1.6 proposed structures and shaped the optimiser's steps, and give none of the values. r²SCAN relaxed them with quicker settings: a coarse 2×2×2 k-mesh, a smearing of 0.2 eV, a cutoff of 400 eV, and softer PAW datasets, some with fewer semicore shells. Those also gave the guest's force constants, by central differences with the host held still. Its final energies are single points at 500 eV, with the recommended or harder datasets, on a 5×5×5 mesh in the coarse mesh's density (Harris's energy), extrapolated from a smearing of 0.1 eV to none. For those each structure was given any symmetry that it had within 0.1 Å, and stretched to those datasets' lattice, which was relaxed at 800 eV. r²SCAN+rVV10, PBEsol and RPBE gave single points at those structures on the coarse mesh, stretched to each one's own lattice (for r²SCAN+rVV10 only to first order, by the pressure), and take r²SCAN's correction for the mesh and its force constants. Each relaxed its own gases and elements.", "search": "Each potential relaxed the guest from starts all over the crystal and within 2.8 Å of each vacancy, and shook the lowest forms. Forms with a neighbour of another element in the vacancy, and the guest at that neighbour's site, were also sought. r²SCAN screened the unlike low ones by single points, and relaxed the likeliest. A lower form can be missed, and the guest meets no other defect or guest. Twenty random cases were searched again, harder and from another seed but with the same potentials. They gave no lower interstitial, and one trap that was 0.04 eV lower. ", "definitions": "A solution energy is that of putting one guest atom in the crystal, in the lowest form found, and is positive where that costs energy. It's static unless it has the zero-point energies, of the guest and the gas alone. At a vacancy the guest may take the empty site or lie beside it, and the removed atom joins its own pure element (face-centred cubic Al; N₂ gas; hexagonal close-packed Ti), so those energies are lower in a crystal that is poor in that element, and the sites are not for one equilibrium. A binding energy is that gained when an interstitial guest meets a vacancy that is already there. A solubility is the guests per host atom in equilibrium with 1 bar of each named gas, for an ideal gas and guests that don't meet. Above about −2 it only says how far the guest's activity must fall for the solution to be dilute, and any compound that the guest forms with the host would cap it. Values at a temperature count the guest's own harmonic vibrations and its equivalent places, but not the host's vibrations, expansion, melting or changes of phase, which can be worth a decade or two. A relaxation volume is the defect's swelling of the crystal at a fixed shape: the rise in the cell's pressure times its volume, over the bulk modulus for an even scaling of the perfect crystal. A free crystal's can differ much where the crystal is anisotropic or its atoms shift under pressure, and a small one even in sign. The strain energy is roughly what the even swelling would release, and hasn't been taken off.", "known_errors": "We found no sound measurement for this sort of guest and host, so these values are unchecked. In tests, a still finer mesh moved solution and binding energies by up to 0.07 eV (6%) in eight cases, harder datasets at 600 eV by up to 0.04 eV (1%) in six, and a self-consistent density moved five solution energies by up to 0.03 eV (1%). Seventeen metals' vacancies were within 3% of a second program's. The fine mesh's own correction can be 0.6 eV (20 to 60%), so the other methods, which borrow it, aren't wholly independent. The cell's size wasn't tested. Relaxation volumes come from the coarse mesh, and were up to 12% off for five interstitials, and probably about 20% for copper's vacancy, though one doubtful test gave 50%.", "doubts": ["Some of these results are doubtful; see the notes after them."], "host": {"name": "ordered TiAlN₂", "structure": "rock salt with its two metals in the γ-LiFeO₂ order, as a model of the random alloy", "space_group": "I4_1/amd (141)", "r²SCAN lattice constants, Å": [4.155, 4.155, 8.318], "r²SCAN bulk modulus, under a uniform stretch with no relaxation, GPa": 278, "supercell": "128 sites, about 12 Å or more from their images", "formation energy, eV per atom": {"r²SCAN": -1.56, "r²SCAN+rVV10": -1.63, "PBEsol": -1.52, "RPBE": -1.14}, "r²SCAN mean Bader charges, e": {"Ti": 1.82, "Al": 2.46, "N": -2.14}}, "forms": {"as an interstitial": {"solution energy, eV": {"from S₂ gas": {"static": {"r²SCAN": 5.61, "r²SCAN+rVV10": 5.49, "PBEsol": 5.15, "RPBE": 5.32}, "with zero-point energies": {"r²SCAN": 5.67, "r²SCAN+rVV10": 5.55, "PBEsol": 5.21, "RPBE": 5.38}}, "from H₂S, leaving H₂": {"static": {"r²SCAN": 6.43, "r²SCAN+rVV10": 6.31, "PBEsol": 6.12, "RPBE": 6.1}, "with zero-point energies": {"r²SCAN": 6.37, "r²SCAN+rVV10": 6.25, "PBEsol": 6.06, "RPBE": 6.04}}}, "agreement": "r²SCAN, r²SCAN+rVV10, PBEsol and RPBE put the static solution energy from S₂ gas from 5.15 to 5.61 eV, a spread of 8% of r²SCAN's value.", "log₁₀ of the solubility in this form": {"under S₂": {"100 °C": {"r²SCAN": -81.6, "r²SCAN+rVV10": -80.0, "PBEsol": -75.4, "RPBE": -77.8}, "400 °C": {"r²SCAN": -47.5, "r²SCAN+rVV10": -46.6, "PBEsol": -44.1, "RPBE": -45.4}, "800 °C": {"r²SCAN": -31.7, "r²SCAN+rVV10": -31.1, "PBEsol": -29.5, "RPBE": -30.3}}, "under H₂S and H₂": {"100 °C": {"r²SCAN": -89.5, "r²SCAN+rVV10": -87.9, "PBEsol": -85.3, "RPBE": -85.1}, "400 °C": {"r²SCAN": -50.9, "r²SCAN+rVV10": -50.0, "PBEsol": -48.5, "RPBE": -48.4}, "800 °C": {"r²SCAN": -32.8, "r²SCAN+rVV10": -32.2, "PBEsol": -31.3, "RPBE": -31.3}}}, "r²SCAN's lowest form": {"form": "The guest is on a site of N, 0.08 Å from its centre. Site with no atom of its own within 0.7 Å: N (2.9 Å from the guest). An atom of N (2.9 Å from the guest) lies off the sites, or shares one. An atom of N (3.0 Å from the guest) lies off the sites, or shares one.", "guest's nearest atoms' distances, Å": {"Al": [2.22, 2.27, 2.27], "Ti": [2.28, 2.3, 2.35], "N": [2.84, 2.84]}, "guest's Bader charge, e": -1.61, "guest's Bader volume, Å³": 17.0, "quanta of the guest's vibrations, meV": [49, 52, 58], "relaxation volume, Å³": 21.9, "strain energy of the fixed cell, eV": 0.36, "atoms around the guest (x y z from it, Å)": "Al 0.00 0.29 2.20; Al 2.27 0.06 -0.15; Al -2.27 0.06 -0.15; Ti 0.00 -2.25 -0.38; Ti 0.00 2.30 -0.18; Ti 0.00 0.06 -2.35; N 2.14 0.10 1.86; N -2.14 0.10 1.86; N 0.00 -1.52 2.50; N 2.10 -2.05 -0.28; N -2.10 -2.05 -0.28; N 0.00 -2.51 1.56; N -2.09 0.07 -2.13; N 2.09 0.07 -2.13; N -2.09 2.16 -0.25; N 2.09 2.16 -0.25; N 0.00 2.21 2.06; N 0.00 -2.02 -2.44; N 0.00 2.14 -2.34; Ti -1.99 -2.00 1.97; Ti 1.99 -2.00 1.97"}, "other low forms": [{"static energy over that form, eV": {"r²SCAN": 0.1, "r²SCAN+rVV10": 0.1, "PBEsol": 0.08, "RPBE": 0.1}, "in r²SCAN": {"form": "The guest is on a site of N, 0.07 Å from its centre. Site with no atom of its own within 0.7 Å: N (2.7 Å from the guest). An atom of N (2.8 Å from the guest) lies off the sites, or shares one. An atom of N (2.9 Å from the guest) lies off the sites, or shares one.", "guest's nearest atoms' distances, Å": {"Al": [2.23, 2.3, 2.32], "Ti": [2.26, 2.26, 2.35], "N": [2.79, 2.86, 2.9]}, "guest's Bader charge, e": -1.59, "guest's Bader volume, Å³": 17.0, "quanta of the guest's vibrations, meV": [46, 53, 62], "relaxation volume, Å³": 21.8, "strain energy of the fixed cell, eV": 0.36, "atoms around the guest (x y z from it, Å)": "Al 0.00 0.31 -2.21; Ti -2.25 0.06 0.14; Ti 2.25 0.06 0.14; Al 0.00 -2.27 0.36; Al 0.00 2.32 0.13; Ti 0.00 0.09 2.34; N 0.00 -1.50 -2.35; N 0.00 -2.48 -1.43; N 0.00 2.21 -1.88; N -2.13 -2.04 0.27; N 2.13 -2.04 0.27; N 0.00 -2.03 2.20; N 2.14 0.12 -2.09; N -2.14 0.12 -2.09; N 0.00 2.15 2.10; N 2.09 2.16 0.22; N -2.09 2.16 0.22; N -2.08 0.07 2.33; N 2.08 0.07 2.33; Ti -1.99 -2.00 -1.92; Ti 1.99 -2.00 -1.92"}}]}, "at the Al vacancy": {"lone vacancy's formation energy, eV": {"r²SCAN": 0.95, "r²SCAN+rVV10": 1.09, "PBEsol": 1.53, "RPBE": 0.77}, "solution energy, with the making of the vacancy, eV": {"from S₂ gas": {"static": {"r²SCAN": 5.46, "r²SCAN+rVV10": 5.37, "PBEsol": 5.25, "RPBE": 5.1}, "with zero-point energies": {"r²SCAN": 5.51, "r²SCAN+rVV10": 5.42, "PBEsol": 5.3, "RPBE": 5.16}}, "from H₂S, leaving H₂": {"static": {"r²SCAN": 6.28, "r²SCAN+rVV10": 6.18, "PBEsol": 6.21, "RPBE": 5.88}, "with zero-point energies": {"r²SCAN": 6.22, "r²SCAN+rVV10": 6.12, "PBEsol": 6.15, "RPBE": 5.82}}}, "binding energy, eV": {"static": {"r²SCAN": 1.1, "r²SCAN+rVV10": 1.21, "PBEsol": 1.43, "RPBE": 0.99}, "with zero-point energies": {"r²SCAN": 1.11, "r²SCAN+rVV10": 1.22, "PBEsol": 1.43, "RPBE": 1.0}}, "agreement": "r²SCAN, r²SCAN+rVV10, PBEsol and RPBE put the static binding energy from 0.99 to 1.43 eV, a spread of 40% of r²SCAN's value.", "log₁₀ of the vacancies per host atom that would trap half of the guests": {"100 °C": {"r²SCAN": -15.3, "r²SCAN+rVV10": -16.7, "PBEsol": -19.7, "RPBE": -13.8}, "400 °C": {"r²SCAN": -8.6, "r²SCAN+rVV10": -9.4, "PBEsol": -11.0, "RPBE": -7.7}, "800 °C": {"r²SCAN": -5.4, "r²SCAN+rVV10": -5.9, "PBEsol": -6.9, "RPBE": -4.9}}, "the lone vacancy, in r²SCAN": "Its lowest form found isn't the plain one. Site with no atom of its own within 0.7 Å: Ti (2.9 Å from the emptied site). An atom of Ti (0.0 Å from the emptied site) stands on a site of Al.", "in r²SCAN": {"form": "The guest lies 1.06 Å from the nearest site, which is one of Ti. Site with no atom of its own within 0.7 Å: Ti (1.1 Å from the guest). An atom of Ti (2.4 Å from the guest) stands on a site of Al.", "guest's nearest atoms' distances, Å": {"N": [1.68, 2.12]}, "guest's Bader charge, e": -0.14, "guest's Bader volume, Å³": 13.5, "quanta of the guest's vibrations, meV": [46, 50, 56], "relaxation volume, Å³": 13.1, "strain energy of the fixed cell, eV": 0.13, "atoms around the guest (x y z from it, Å)": "N 1.38 -0.96 -0.01; N -1.09 1.82 0.11; Al 1.17 1.87 0.01; Ti 1.09 -0.44 2.06; Ti 1.09 -0.45 -2.09; N -0.99 -0.46 2.34; N -1.05 -0.48 -2.36; Ti -0.92 1.56 -2.12; Al -0.98 1.62 2.08; N -0.94 -2.66 0.07; N 1.13 1.68 2.02; N 1.14 1.76 -1.99; Al 1.04 -2.75 0.00; N -3.10 -0.45 -0.06; Ti 3.26 -0.49 -0.02; Al -0.94 -2.48 2.04; Ti -0.92 -2.47 -2.10; Al -3.00 1.54 0.00; N 1.12 -2.58 2.03"}}, "at the N vacancy": {"lone vacancy's formation energy, eV": {"r²SCAN": 4.16, "r²SCAN+rVV10": 4.33, "PBEsol": 3.82, "RPBE": 3.12}, "solution energy, with the making of the vacancy, eV": {"from S₂ gas": {"static": {"r²SCAN": 3.35, "r²SCAN+rVV10": 3.32, "PBEsol": 2.94, "RPBE": 2.77}, "with zero-point energies": {"r²SCAN": 3.41, "r²SCAN+rVV10": 3.38, "PBEsol": 3.0, "RPBE": 2.83}}, "from H₂S, leaving H₂": {"static": {"r²SCAN": 4.17, "r²SCAN+rVV10": 4.14, "PBEsol": 3.9, "RPBE": 3.55}, "with zero-point energies": {"r²SCAN": 4.11, "r²SCAN+rVV10": 4.08, "PBEsol": 3.85, "RPBE": 3.5}}}, "binding energy, eV": {"static": {"r²SCAN": 6.42, "r²SCAN+rVV10": 6.5, "PBEsol": 6.03, "RPBE": 5.67}, "with zero-point energies": {"r²SCAN": 6.42, "r²SCAN+rVV10": 6.5, "PBEsol": 6.03, "RPBE": 5.67}}, "agreement": "r²SCAN, r²SCAN+rVV10, PBEsol and RPBE put the static binding energy from 5.67 to 6.50 eV, a spread of 13% of r²SCAN's value.", "log₁₀ of the vacancies per host atom that would trap half of the guests": {"100 °C": {"r²SCAN": -86.7, "r²SCAN+rVV10": -87.7, "PBEsol": -81.4, "RPBE": -76.5}, "400 °C": {"r²SCAN": -48.0, "r²SCAN+rVV10": -48.6, "PBEsol": -45.0, "RPBE": -42.3}, "800 °C": {"r²SCAN": -30.0, "r²SCAN+rVV10": -30.4, "PBEsol": -28.1, "RPBE": -26.5}}, "in r²SCAN": {"form": "The guest is on a site of N, 0.02 Å from its centre.", "guest's nearest atoms' distances, Å": {"Al": [2.19, 2.27, 2.27], "Ti": [2.27, 2.27, 2.33], "N": [2.84, 2.84]}, "guest's Bader charge, e": -1.61, "guest's Bader volume, Å³": 16.7, "quanta of the guest's vibrations, meV": [48, 55, 60], "relaxation volume, Å³": 12.0, "strain energy of the fixed cell, eV": 0.11, "atoms around the guest (x y z from it, Å)": "Al 0.00 0.00 2.19; Ti -2.26 0.00 -0.12; Ti 2.26 0.00 -0.12; Al 0.00 2.27 -0.09; Al 0.00 -2.27 -0.09; Ti 0.00 0.00 -2.33; N 0.00 2.11 1.90; N 0.00 -2.11 1.90; N 0.00 -2.09 -2.08; N 0.00 2.09 -2.08; N -2.08 0.00 2.11; N 2.08 0.00 2.11; N 2.10 2.09 -0.19; N -2.10 -2.09 -0.19; N 2.10 -2.09 -0.19; N -2.10 2.09 -0.19; N 2.08 0.00 -2.29; N -2.08 0.00 -2.29"}}, "at the Ti vacancy": {"lone vacancy's formation energy, eV": {"r²SCAN": 2.19, "r²SCAN+rVV10": 2.36, "PBEsol": 2.95, "RPBE": 2.07}, "solution energy, with the making of the vacancy, eV": {"from S₂ gas": {"static": {"r²SCAN": 6.41, "r²SCAN+rVV10": 6.36, "PBEsol": 6.41, "RPBE": 6.14}, "with zero-point energies": {"r²SCAN": 6.47, "r²SCAN+rVV10": 6.41, "PBEsol": 6.47, "RPBE": 6.2}}, "from H₂S, leaving H₂": {"static": {"r²SCAN": 7.23, "r²SCAN+rVV10": 7.17, "PBEsol": 7.38, "RPBE": 6.91}, "with zero-point energies": {"r²SCAN": 7.17, "r²SCAN+rVV10": 7.11, "PBEsol": 7.33, "RPBE": 6.86}}}, "binding energy, eV": {"static": {"r²SCAN": 1.39, "r²SCAN+rVV10": 1.49, "PBEsol": 1.69, "RPBE": 1.25}, "with zero-point energies": {"r²SCAN": 1.39, "r²SCAN+rVV10": 1.49, "PBEsol": 1.69, "RPBE": 1.25}}, "agreement": "r²SCAN, r²SCAN+rVV10, PBEsol and RPBE put the static binding energy from 1.25 to 1.69 eV, a spread of 32% of r²SCAN's value.", "log₁₀ of the vacancies per host atom that would trap half of the guests": {"100 °C": {"r²SCAN": -18.7, "r²SCAN+rVV10": -20.1, "PBEsol": -22.8, "RPBE": -16.9}, "400 °C": {"r²SCAN": -10.3, "r²SCAN+rVV10": -11.1, "PBEsol": -12.6, "RPBE": -9.3}, "800 °C": {"r²SCAN": -6.4, "r²SCAN+rVV10": -6.9, "PBEsol": -7.8, "RPBE": -5.8}}, "the lone vacancy, in r²SCAN": "Its lowest form found isn't the plain one. Site with no atom of its own within 0.7 Å: Al (2.9 Å from the emptied site). An atom of Al (0.1 Å from the emptied site) stands on a site of Ti.", "in r²SCAN": {"form": "The guest lies 1.14 Å from the nearest site, which is one of Al. Site with no atom of its own within 0.7 Å: Al (1.1 Å from the guest). An atom of Al (2.2 Å from the guest) stands on a site of Ti.", "guest's nearest atoms' distances, Å": {"N": [1.68, 2.16]}, "guest's Bader charge, e": -0.17, "guest's Bader volume, Å³": 13.5, "quanta of the guest's vibrations, meV": [47, 52, 61], "relaxation volume, Å³": 10.3, "strain energy of the fixed cell, eV": 0.08, "atoms around the guest (x y z from it, Å)": "N 1.38 0.00 0.95; N -1.13 0.00 -1.84; Al 1.06 0.00 -1.91; Ti 0.98 2.06 0.48; Ti 0.98 -2.06 0.48; N -1.10 -2.32 0.35; N -1.10 2.32 0.35; N -1.03 0.00 2.60; Al -1.04 -2.06 -1.64; Al -1.04 2.06 -1.64; Al 0.94 0.00 2.70; N 1.02 -2.05 -1.79; N 1.02 2.05 -1.79; Al 3.18 0.00 0.45; N -3.24 0.00 0.52; Ti -1.05 2.06 2.44; Ti -1.05 -2.06 2.44; N 3.01 0.00 -1.56; Ti -3.08 0.00 -1.54"}}}, "notes_on_the_results": {"doubts": ["The fixed cell holds 0.36 eV of strain with the lowest interstitial, and in a larger one its energy would probably be lower by half of that or more."]}, "run_times": ["a perfect crystal, relaxed in r²SCAN in VASP, 4 runs (1 to 8 atoms): 50 to 2,509 s each on 32 vCPUs (AMD EPYC).", "a perfect crystal, relaxed in PBEsol in VASP, 3 runs (1 to 8 atoms): 27 to 818 s each on 32 vCPUs (AMD EPYC).", "a perfect crystal, relaxed in RPBE in VASP, 3 runs (1 to 8 atoms): 27 to 925 s each on 32 vCPUs (AMD EPYC).", "a perfect crystal, relaxed in r²SCAN+rVV10 in VASP, 3 runs (1 to 8 atoms): 52 to 1,733 s each on 32 vCPUs (AMD EPYC).", "a reference gas, relaxed in r²SCAN in VASP, with its vibrations, 4 runs (2 to 3 atoms): 197 to 384 s each on 16 vCPUs (AMD EPYC).", "a reference gas, relaxed in PBEsol in VASP, with its vibrations, 4 runs (2 to 3 atoms): 131 to 232 s each on 16 vCPUs (AMD EPYC).", "a reference gas, relaxed in RPBE in VASP, with its vibrations, 4 runs (2 to 3 atoms): 90 to 222 s each on 16 vCPUs (AMD EPYC, Intel Xeon).", "a reference gas, relaxed in r²SCAN+rVV10 in VASP, with its vibrations, 4 runs (2 to 3 atoms): 550 to 1,448 s each on 16 vCPUs (AMD EPYC, Intel Xeon).", "single points in r²SCAN and r²SCAN+rVV10 in VASP, with Bader charges by critic2, and r²SCAN's levels on the fine mesh, 13 runs (127 to 129 atoms): 2,992 to 8,973 s each on 32 vCPUs (AMD EPYC, Intel Xeon).", "a PBEsol single point in VASP, on the coarse mesh, 13 runs (127 to 129 atoms): 578 to 1,342 s each on 16 vCPUs (AMD EPYC, Intel Xeon).", "a RPBE single point in VASP, on the coarse mesh, 13 runs (127 to 129 atoms): 612 to 1,480 s each on 16 vCPUs (AMD EPYC, Intel Xeon).", "a search for forms and paths with the learned potential PET-OMat-S 1.0, which only proposes structures (129 atoms): 2,523 s on 8 vCPUs (Intel Xeon).", "a search for forms and paths with the learned potential PET-MAD-S 1.6, which only proposes structures (129 atoms): 4,070 s on 8 vCPUs (Intel Xeon).", "the choice of the next runs, with any further paths from the learned potential PET-OMat-S 1.0, 9 runs: 3 to 7 s each on 4 vCPUs (AMD EPYC, Intel Xeon).", "a r²SCAN single point in VASP, to screen a proposed structure, 84 runs (127 to 129 atoms): 392 to 1,424 s each on 16 vCPUs (AMD EPYC, Intel Xeon).", "a r²SCAN relaxation in VASP, with the guest's force constants, 10 runs (128 to 129 atoms): 1,395 to 3,236 s each on 32 vCPUs (AMD EPYC, Intel Xeon).", "a r²SCAN search for a saddle in VASP, with the guest's force constants and a descent to its ends, 4 runs (129 atoms): 4,501 to 10,574 s each on 32 vCPUs (AMD EPYC, Intel Xeon).", "a r²SCAN search for a saddle in VASP, from an elastic band, with the guest's force constants and a descent to its ends (129 atoms): 21,618 s on 32 vCPUs (Intel Xeon).", "PBEsol single points in VASP, with and without spin, 5 runs (128 to 129 atoms): 1,504 to 2,179 s each on 16 vCPUs (AMD EPYC, Intel Xeon).", "a search for single sites' forms with the learned potential PET-MAD-S 1.6, which only proposes structures, 3 runs (127 atoms): 409 to 637 s each on 4 vCPUs (AMD EPYC, Intel Xeon).", "a search for single sites' forms with the learned potential PET-OMat-S 1.0, which only proposes structures, 6 runs (127 atoms): 45 to 421 s each on 4 vCPUs (AMD EPYC, Intel Xeon).", "a r²SCAN relaxation in VASP, 4 runs (127 atoms): 893 to 1,610 s each on 32 vCPUs (AMD EPYC, Intel Xeon).", "a search for the guest's forms at a vacancy with the learned potential PET-OMat-S 1.0, which only proposes structures, 6 runs (128 atoms): 108 to 321 s each on 8 vCPUs (AMD EPYC, Intel Xeon).", "a search for the guest's forms at a vacancy with the learned potential PET-MAD-S 1.6, which only proposes structures, 3 runs (128 atoms): 136 to 281 s each on 8 vCPUs (Intel Xeon)."]}